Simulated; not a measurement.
{"formula": "CaCu2F12", "space_group": "P-4m2", "property": "effective masses", "method": {"name": "r²SCAN+rVV10 without spin–orbit coupling or phonons, as the bare bands' conductivity masses, averaged over each edge's carriers at 300 K", "program": "The DFT code and BoltzTraP2 26.3.1"}, "notes": ["A carrier's mass is the harmonic mean over directions.", "The distance to the next band is the least at one k-point, among the states within 0.1 eV of the edge.", "Spin–orbit coupling splits a degenerate valence top, and can make the holes' density-of-states mass lighter.", "The remaining notes are on the crystal's structure and ground state.", "In our tests on oxides and fluorides of Cu or Ag that is beyond divalent, the gap in r²SCAN+rVV10 was typically 45 to 65% narrower than HSE06's, which may itself be too wide."], "caution": "Some of these results are doubtful; see the notes after them.", "values": {"electron_mass_mₑ": 0.96, "electron_masses_by_direction_mₑ": {"in the ab plane": 1.6, "along c": 0.53}, "electron_density_of_states_mass_mₑ": 1.1, "effective_density_of_conduction_states_at_300_K_per_cm3": 3e+19, "conduction_bottom_at": "Γ", "distance_to_the_next_conduction_band_eV": 0.0, "hole_mass_mₑ": 4.4, "hole_masses_by_direction_mₑ": {"in the ab plane": 4.5, "along c": 4.1}, "hole_density_of_states_mass_mₑ": 13, "effective_density_of_valence_states_at_300_K_per_cm3": 1.1e+21, "valence_top_at": "Γ", "distance_to_the_next_valence_band_eV": 0.0}, "structure": {"cell": {"a": 5.681, "c": 6.094}, "sites": [["Ca", "1a", 0, 0, 0], ["Cu", "2g", 0, 0.5, 0.2513], ["F", "2g", 0, 0.5, 0.5362], ["F", "2g", 0, 0.5, 0.9607], ["F", "8l", 0.211, 0.2721, 0.2427]], "relaxed_in": "r²SCAN+rVV10", "starting_structure": "a guess, made by putting other elements into another crystal's structure, and relaxing or resizing it with learned potentials"}, "ground_state": {"method": "r²SCAN+rVV10", "program": "dft", "energy_above_hull_meV_per_atom": 150, "magnetic_order": "none"}, "notes_on_the_results": {"notes": ["Two bands meet at the valence top, to within 5 meV.", "The gap of these bands, 0.61 eV, is well under HSE06's with spin–orbit coupling, 2.06, but HSE06 can overstate the gaps of such compounds, so either may be the nearer."], "on_the_method": {"known_error": "We have no test on bands as narrow as its holes', whose masses depend strongly on the functional, and whose real carriers often hop as small polarons."}}, "run_times": {"this_property": ["r²SCAN+rVV10 single point with band energies, 3 runs (15 atoms, 108 k-points): from 13 s (bands at 1 k-point) to 22 s (bands at 36 k-points) on 4 vCPUs (AMD EPYC), summing to 51 s.", "r²SCAN+rVV10 single point with band energies, 4 runs (15 atoms, 108 k-points): from 18 s (bands at 185 k-points) to 26 s (bands at 320 k-points) on 16 vCPUs (AMD EPYC), summing to 94 s.", "BoltzTraP2, band interpolation and Boltzmann transport (15 atoms, 9 bands, 468 irreducible k-points): 15 s on 4 vCPUs (Intel Xeon).", "Together these used 29 vCPU-minutes."]}}